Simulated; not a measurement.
{"formula": "Zr2Mn", "space_group": "C2/m", "property": "plasma frequency and Fermi velocity", "method": {"name": "r²SCAN", "program": "The DFT code and BoltzTraP2 26.3.1", "known_error": "In our tests on 28 metals, its plasma frequencies missed the measured ones by 13% in the median and were mostly too high, most of all in the magnets Fe and FeSn, at 1.7 and 2.6 times the measured."}, "notes": ["BoltzTraP2 interpolated the bands from 1708 irreducible k-points. The sums over the Fermi surface are at 300 K, without spin–orbit coupling. The plasma frequency is Drude's, unscreened. All electrons are taken to have one mean free path λ, which isn't calculated. Correlations that make electrons heavier are left out.", "These are the figures of the magnetic order that is given, and can change much with that order.", "The remaining notes are on the crystal's structure and ground state.", "r²SCAN can give a metal moments that are too large, or that the real one lacks, and can choose the wrong order.", "r²SCAN's large moments on Mn made several metals' volumes over 5% too large in our tests."], "caution": "The crystal's structure or ground state is in some doubt; see the notes after the results.", "values": {"plasma_frequency_eV": 2.33, "rms_fermi_velocity_1e5_m_per_s": 2.17, "resistivity_times_mean_free_path_1e-16_ohm_m2": 21.6, "lowest_plasma_frequency_eV": 1.45, "highest_plasma_frequency_eV": 3.36, "resistivity_times_mean_free_path_along_best_axis_1e-16_ohm_m2": 11.4, "resistivity_times_mean_free_path_along_worst_axis_1e-16_ohm_m2": 46.7}, "structure": {"cell": {"a": 11.124, "b": 3.19, "c": 8.223, "beta": 121.85}, "sites": [["Zr", "4i", 0.0943, 0, 0.3559], ["Zr", "4i", 0.3527, 0, 0.9521], ["Mn", "4i", 0.3682, 0, 0.3342]], "relaxed_in": "r²SCAN", "starting_structure": "a guess, made by putting other elements into a known structure and scaling its cell"}, "ground_state": {"method": "r²SCAN", "program": "dft", "energy_above_hull_meV_per_atom": 77, "magnetic_order": "antiferromagnetic"}, "notes_on_the_results": {"notes": ["The plasma frequency is 3.36 eV along b, 1.72 at 6° from c and 1.45 at 6° from the normal to the bc plane, with a root mean square of 2.33. On their own k-mesh, these sums have 0.91 states per eV and atom at the Fermi level.", "The resistivity times λ is 11.4 × 10⁻¹⁶ Ω m² along b, 33.3 at 5° from c and 46.7 at 5° from the normal to the bc plane, with a harmonic mean of 21.6.", "The remaining notes are on the crystal's structure and ground state.", "Another structure of this formula, one built by analogy in space group Fd-3m, lies 24 meV per atom below the crystal."]}, "run_times": {"this_property": ["r²SCAN single point with band energies, 10 runs (12 atoms, 400 k-points, spin-polarised): from 30 s (bands at 308 k-points) to 1.8 min (bands at 569 k-points) on 16 vCPUs, summing to 9.1 min.", "BoltzTraP2, band interpolation and Boltzmann transport, 4 runs (12 atoms, 20 bands): from 4 s (88 irreducible k-points) to 23 s (1,708 irreducible k-points) on 4 vCPUs (AMD EPYC), summing to 37 s.", "Together these used 2.5 vCPU-hours."]}}